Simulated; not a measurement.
{"property": "segregation of a dopant, solute or vacancy to a planar fault", "host": "Al", "host_structure": "fcc", "fault": "coherent twin boundary on (1 1 1)", "guest": "interstitial O", "series": ["Interstitials at the coherent twin boundary on (1 1 1) in fcc Al"], "definition": "A segregation energy is that of the cell with the guest at a site, less that with it at the reference, 6.3 Å from the fault's middle. A negative one means that the fault binds the guest.", "method": "r²SCAN in VASP 6.6.1, with plane waves and PAW, in a fixed periodic cell of 192 sites, in which the faults lie 18 Å apart and the guest 9.8 Å from its images. The learned potential PET-MAD, which knows no charge, relaxed 10 starts, in the empty spheres near the fault and far from it. r²SCAN relaxed every atom from 5 starts, among them the potential's lowest forms, with no shake to break a start's symmetry. It took the PAW files Al and O, and our own optimiser moved the atoms. Any Bader charges are critic2's, on VASP's grid, and any moments are within the PAW spheres. The plane waves had a cutoff of 500 eV, with Gaussian smearing of 0.2 eV, and energies are taken to zero width. It was relaxed on 4×4×1 k-points, and its energy is on 10×10×2. Each final structure was run with and without spin, on the coarser mesh, and the lower state kept. PBEsol and RPBE repeated the main sites as single points on r²SCAN's structures, at 500 and 500 eV. The structures were scaled by 1.007 for PBEsol and 1.018 for RPBE, which brings the pure host to that functional's own volume. There is no spin–orbit coupling, and no vibration or temperature. Neighbours are listed out to 3.44 Å, or to 1.22 times the nearest one's distance if that is more. The clean fault's and the perfect crystal's values are from smaller cells, with their own meshes and cutoffs.", "known_errors": "These segregation energies haven't been checked against measurements. Wider or longer cells, or denser k-meshes, moved the energies of ten substitutional solutes in nonmagnetic elemental metals by 0.005 eV (5%) on average, and at most by 0.02. Larger cells weren't tried in compounds. A search with three times the starts and no symmetry changed one of 13 cases drawn at random, none of them an interstitial, by over 0.01 eV. That was Ni in TiN, by 0.06, which can leave its site in several directions. A metal's expansion is an estimate, corrected by the finer mesh's stress and a guessed stiffness, and can differ by 0.05 Å from its relaxed structure's. Any checks and tests that are quoted were made in another program, our DFT code, on like cells. On six nonmagnetic solutes in metals, the two programs' segregation energies differed on average by 0.005 eV (6%) in r²SCAN, and 0.006 (9%) in PBEsol and RPBE.", "segregation_energy_on_the_lowest_site_found_in_the_fault's_own_layers_eV": {"r2SCAN": -0.012, "PBEsol": -0.008, "RPBE": -0.006}, "agreement": "A method is within 0.01 of zero, so the sign is unsure. They span 0.006, or 69% of their mean size.", "sites": [{"height_ang": -0.44, "segregation_energy_eV": {"r2SCAN": 0.168}, "r2SCAN": {"neighbours_ang": "3 Al at 1.862, 1 Al at 1.928, 1 Al at 2.945, 3 Al at 3.312, 6 Al at 3.401", "bader_charge_e": -1.9, "segregation_on_the_coarser_mesh_eV": 0.194}}, {"height_ang": -1.72, "segregation_energy_eV": {"r2SCAN": -0.012, "PBEsol": -0.008, "RPBE": -0.006}, "r2SCAN": {"neighbours_ang": "4 Al at 1.865, 3 Al at 3.320, 6 Al at 3.327, 3 Al at 3.354", "bader_charge_e": -1.9, "segregation_on_the_coarser_mesh_eV": -0.018}}, {"height_ang": -2.91, "segregation_energy_eV": {"r2SCAN": 0.004}, "r2SCAN": {"neighbours_ang": "4 Al at 1.863, 9 Al at 3.319, 3 Al at 3.356", "bader_charge_e": -1.9, "segregation_on_the_coarser_mesh_eV": 0.003}}, {"height_ang": -4.05, "segregation_energy_eV": {"r2SCAN": -0.003}, "r2SCAN": {"neighbours_ang": "3 Al at 1.859, 1 Al at 1.869, 3 Al at 3.311, 9 Al at 3.331", "bader_charge_e": -1.9, "segregation_on_the_coarser_mesh_eV": -0.007}}, {"height_ang": -6.35, "role": "the reference", "stands_at_eV": 0.0, "r2SCAN": {"neighbours_ang": "4 Al at 1.864, 3 Al at 3.318, 6 Al at 3.328, 3 Al at 3.339", "bader_charge_e": -1.9}}], "relaxation_volume_at_the_reference_from_the_cell's_pressure_r2SCAN_ang3": 9.4, "clean_fault_r2SCAN": {"energy_mJ_per_m2": 64.7, "expansion_along_the_normal_ang": 0.02, "volume_for_each_site_ang3": 15.91}, "perfect_crystal_r2SCAN": {"space_group": "Fm-3m (225)", "unstrained_cell_to_which_the_indices_refer": {"a_ang": 3.989, "b_ang": 3.989, "c_ang": 3.989, "alpha": 90.0, "beta": 90.0, "gamma": 90.0}, "bulk_modulus_at_fixed_shape_and_sites_GPa": 93}, "structures_r2SCAN": {"about": "The atoms are those nearest the guest, in Å from it, with z along the fault's normal.", "cell_ang": [[8.462, -4.885, 0.0], [0.0, 9.771, 0.0], [0.0, 0.0, 36.941]], "at_a_height_of_-1.72_ang": ["O 0.000 0.000 0.000", "Al 0.000 0.000 1.864", "Al -1.514 -0.874 -0.652", "Al 0.000 1.748 -0.652", "Al 1.514 -0.874 -0.652", "Al 2.825 1.631 -0.620", "Al 0.000 -3.262 -0.620", "Al -2.825 1.631 -0.620", "Al 1.421 2.455 1.737", "Al 2.837 0.003 1.737", "Al -1.416 -2.458 1.737", "Al 1.416 -2.458 1.737", "Al -2.837 0.003 1.737", "Al -1.421 2.455 1.737", "Al 1.418 0.818 -2.927", "Al 0.000 -1.637 -2.927", "Al -1.418 0.818 -2.927", "Al -1.414 4.097 -0.608", "Al 2.842 -3.273 -0.608", "Al -1.419 -0.819 4.086", "Al 0.000 1.638 4.086", "Al 1.419 -0.819 4.086", "Al -2.840 -1.640 -2.941", "Al 2.840 -1.640 -2.941", "Al 0.000 3.280 -2.941", "Al 4.227 2.441 1.728", "Al 0.000 -4.881 1.728", "Al -4.227 2.441 1.728", "Al 2.815 3.259 -2.926", "Al 4.230 0.808 -2.926"], "at_the_reference": ["O 0.000 0.000 0.000", "Al 0.000 0.000 1.863", "Al -1.520 -0.877 -0.629", "Al 0.000 1.755 -0.629", "Al 1.520 -0.877 -0.629", "Al 2.826 1.632 -0.598", "Al 0.000 -3.264 -0.598", "Al -2.826 1.632 -0.598", "Al 1.409 2.460 1.742", "Al 2.835 -0.009 1.742", "Al -1.426 -2.451 1.742", "Al 1.426 -2.451 1.742", "Al -2.835 -0.009 1.742", "Al -1.409 2.460 1.742", "Al -1.422 0.821 -2.908", "Al 0.000 -1.642 -2.908", "Al 1.422 0.821 -2.908", "Al -1.414 4.099 -0.587", "Al 2.843 -3.274 -0.587", "Al -1.416 0.817 4.071", "Al 0.000 -1.635 4.071", "Al 1.416 0.817 4.071", "Al -2.839 -1.639 -2.923", "Al 2.839 -1.639 -2.923", "Al 0.000 3.278 -2.923", "Al 4.218 2.435 1.737", "Al 0.000 -4.870 1.737", "Al -4.218 2.435 1.737", "Al 0.000 0.000 -5.201", "Al -2.818 3.261 -2.911"]}, "run_times": ["r²SCAN relaxation of the perfect crystal, in VASP (1 atoms): 258 s on 16 vCPUs (AMD EPYC).", "r²SCAN relaxation of a fault, with single points of it and of the perfect crystal, in VASP (16 atoms): 1,008 s on 32 vCPUs (AMD EPYC).", "a search of a guest's sites and forms on the learned potential PET-MAD (192 atoms): 78 s on 16 vCPUs (AMD EPYC).", "r²SCAN runs of the wide cell without a guest, in VASP, 2 runs (192 atoms): 6,340 to 7,236 s each on 32 vCPUs (AMD EPYC).", "r²SCAN relaxation and single point of a guest at one site, in VASP, 5 runs (193 atoms): 14,592 to 32,471 s each on 32 vCPUs (AMD EPYC, Intel Xeon).", "PBEsol search for the perfect crystal's volume, in VASP (1 atoms): 50 s on 16 vCPUs (AMD EPYC).", "PBEsol single points on r²SCAN's structures, in VASP, 2 runs (193 atoms): 7,012 to 10,122 s each on 32 vCPUs (AMD EPYC).", "RPBE search for the perfect crystal's volume, in VASP (1 atoms): 55 s on 16 vCPUs (AMD EPYC).", "RPBE single points on r²SCAN's structures, in VASP, 2 runs (193 atoms): 6,466 to 7,656 s each on 32 vCPUs (AMD EPYC)."]}